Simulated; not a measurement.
{"formula": "FrGd2F7", "space_group": "Cmmm", "property": "relaxed structure and formation energy", "method": {"name": "r²SCAN", "program": "dft", "known_error": "On oxides and halides in our tests, it missed measured formation enthalpies by 0.07 eV per atom and volumes by 1% on average."}, "notes": ["DFT took every step of the relaxation. No distortion of lower symmetry was looked for, except any that an order of spins or orbitals brings, so the crystal may be unstable against one.", "The values with spin–orbit coupling rest on a further run, with no atom moved and the spins started along c. All the others leave it out.", "The hull is built from a list of measured and predicted phases of these elements, in the same method. Most of those were relaxed by a learned potential and then loosely by DFT, which in a few left the potential's cell as it was.", "A label such as F1 counts that element's sites, in the structure's order.", "Our list of phases has no other structure of this formula, so none was compared.", "Nearly all the compounds of Fr from which the hull is built are copies of like elements' compounds, so a missing competing phase is likelier than usual.", "Francium has no stable isotope, so this crystal is radioactive.", "Its gap is called direct or indirect in the zone of the magnetic cell, which is twice as large as the crystal's primitive cell and folds its bands.", "The gap of a halide in r²SCAN is typically 25 to 35% too narrow, by our tests.", "With spin–orbit coupling a gap in r²SCAN is usually too narrow, so it needn't be nearer the real one than the gap without.", "r²SCAN can choose the wrong magnetic order, or give one to a crystal that really has none."], "caution": "Some of these results are doubtful; see the notes after them.", "structure": {"cell": {"a": 7.139, "b": 11.801, "c": 4.487}, "sites": [["Fr", "2a", 0, 0, 0], ["Gd", "4j", 0, 0.3086, 0.5], ["F", "2c", 0.5, 0, 0.5], ["F", "4i", 0, 0.2989, 0], ["F", "8q", 0.1886, 0.1494, 0.5]], "relaxed_in": "r²SCAN", "before_relaxation": {"source": "a guess, made by putting other elements into another crystal's structure, with its cell estimated from like compounds, by learned potentials and a fit to DFT's volumes", "space_group": "Cmmm", "cell": {"a": 7.185, "b": 11.755, "c": 4.5}, "sites": [["Fr", "2a", 0, 0, 0], ["Gd", "4j", 0, 0.3073, 0.5], ["F", "2c", 0.5, 0, 0.5], ["F", "4i", 0, 0.2929, 0], ["F", "8q", 0.1892, 0.1469, 0.5]]}}, "values": {"formation_energy_eV_per_atom": -4.095, "energy_above_hull_meV_per_atom": 0, "band_gap_eV": 6.33, "gap_is_direct": true, "least_direct_gap_eV": 6.33, "density_g_per_cm3": 5.89, "volume_Å3_per_atom": 18.9, "magnetic_order": "antiferromagnetic", "kind_of_order_is_decided_in_this_method": false, "net_moment_μB_per_formula_unit": 0.0, "formation_energy_with_spin_orbit_eV_per_atom": -4.094, "band_gap_with_spin_orbit_eV": 6.06, "dimensions_of_bonding": 3, "is_polar": false, "nearest_neighbours_Å": {"Gd–F": 2.25, "Fr–F": 3.16}, "neighbours": {"Fr": "10 F (8 at 3.16 and 2 at 3.53 Å) [8 more F at 4.22 to 4.29 Å]", "Gd": "7 F at 2.25 to 2.31 Å [GdF₇ pentagonal bipyramid]", "F1": "2 Gd at 2.26 Å (180° apart)", "F2": "2 Gd at 2.25 Å (174° apart) and 1 Fr at 3.53 Å", "F3": "2 Gd at 2.28 and 2.31 Å (113° apart) and 2 Fr at 3.16 Å"}, "shortest_distances_of_other_pairs_Å": {"Gd–Gd": 3.83}, "lowest_mixture_of_other_formulas": [{"formula": "GdF3", "space_group": "Pnma", "share_of_atoms": 0.667, "formation_energy_eV_per_atom": -4.412, "structure_is_by_analogy": true}, {"formula": "Fr3GdF6", "space_group": "P2_1/c", "share_of_atoms": 0.333, "formation_energy_eV_per_atom": -3.462, "structure_is_by_analogy": true}], "energy_above_that_mixture_meV_per_atom": 0}, "notes_on_the_results": {"notes": ["The lowest orders that were compared lie within 1 meV per magnetic atom of each other, so in this method the crystal would order only below about 10 K, if at all, unless other pairs of spins couple more strongly.", "Through its 7 F, Gd shares edges with 2 Gd, and corners with 3 Gd. That count leaves out Fr.", "The formation energy is relative to bcc Fr (a calculated form, as the solid has never been made), ferromagnetic hcp Gd and F₂ molecules.", "The relaxed crystal is itself among the listed phases, one built by analogy with a form of CsGd₂F₇.", "The magnetic order is undecided, since the lowest states are too close to rank with confidence.", "The gap depends on the order: in r²SCAN and on the same k-points, another state, with a net moment of 14.0 μB per formula unit, has a gap that is 0.08 eV narrower."]}, "run_times": {"relaxation_and_ground_state": ["r²SCAN single point, 17 runs (spin-polarised): from 34 s (10 atoms, 60 k-points, light settings) to 3.3 min (10 atoms, 256 k-points) on 4 vCPUs (Intel Xeon), summing to 22 min.", "r²SCAN single point (20 atoms, 128 k-points, spin-polarised): 30 s on 16 vCPUs (AMD EPYC).", "r²SCAN relaxation (10 atoms, 48 k-points, spin-polarised, 8 steps): 3.3 min on 4 vCPUs (Intel Xeon).", "r²SCAN single point with band energies, 3 runs (20 atoms, spin-polarised): from 13 s (3×3×3 k-mesh, bands at 8 k-points) to 43 s (128 k-points, bands at 4 k-points) on 16 vCPUs, summing to 93 s.", "r²SCAN+SOC single point with band energies, 2 runs (20 atoms, 3×3×3 k-mesh): 2.4 min (bands at 8 k-points) and 18 min (with a search for the band edges over many further k-points) on 16 vCPUs.", "Together these used 7.6 vCPU-hours."]}}